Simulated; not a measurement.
{"property": "local vibrational modes of a defect", "host": "bixbyite Y₂O₃", "formula": "Y2O3", "defect": "Si on a site of Y paired with an interstitial O", "symbol": "Si_Y–O_i", "charge": "-1", "space_group_of_the_host": "Ia-3", "series": ["Local modes of an interstitial O paired with another defect, in bixbyite Y₂O₃", "Local modes of Si_Y–O_i in bixbyite Y₂O₃, by charge", "Local modes of Si_Y–O_i(-1) across hosts"], "method": "Every value is calculated by DFT, and not measured, in the plane-wave PAW program VASP 6.6.1, and is in the meta-GGA r²SCAN unless it's under another method's name. The cell has 80 sites, on the lattice of r²SCAN in our DFT code, with one mean-value k-point, a cutoff of 500 eV and the PAW files O_GW_new, Si and Y_sv. Its charge has a uniform background, and its forces no correction for that. Each run began with a rough one in PBEsol, from neutral atoms, whose mismatch in charge can set off a BRMIX warning there. The form and spin that it starts from were the lowest at this charge in HSE06, in a search of many sites, shapes and spins in our DFT code, on an earlier build, in which this charge is stable for some Fermi levels. That leaves out states whose carrier spreads into the host's bands. Such a search misses a lower form in about 4% of cases. r²SCAN relaxed that start, and moved each light atom (Si#2 and O#1) by ±0.02 Å along three axes. The other force constants began as the perfect supercell's in r²SCAN, with guessed springs for new bonds. Those that a local mode needs were then calculated, by further moves along it, until at least 95% of it lay along calculated moves. That analysis is by our own code. To compare methods, the screened hybrid HSE06 and the GGAs PBEsol and RPBE were each set to relax the defect in that cell, and to move it there along the highest of those modes, up to three (only the highest of a degenerate set), allowing for a small change in their shape. All keep that one lattice. Each method's own would change its values. There is no dispersion term, spin–orbit coupling, temperature or zero-point expansion of the lattice.", "lab_check": "For modes of heavier atoms, r²SCAN passed a check against 45 measured lines in semiconductors, with none in an oxide. It found no mode for one. Its harmonic values of the rest were 2.0% off on average and 9% at worst, and its changes between defects in one host were 8% off, with the right sign in 269 of the 270 that were over 3%. HSE06 was about 2% off, and PBEsol and RPBE 3 to 4% too low. Over both H and heavier atoms, 45 isotope shifts were 4.6% off. Most of the measured lines were read in abstracts, reviews and tables, and no mode in a gap of the host's bands was among them.", "known_error": "In 95 defects in oxides, nitrides and other crystals with wide gaps, a cell of about twice this size changed local modes by 0.5% on average and 2.6% at most, but for one that relaxed otherwise. A 2×2×2 k-mesh changed those of about 120 defects by 0.2% on average and 3% at most. Harder PAW files at 950 eV changed 115 defects' modes by 0.5% on average and 7% at most. Moving every atom changed three defects' by at most 0.2%. A mode near a band's edge can count as local in one cell and not in another, and one can be missed if it's weakly localised, above all in a gap, or if it lies mostly on a displaced neighbour. Under 1,000 cm⁻¹ HSE06's values, which come from its forces, are now and then rough. ", "definitions": "A local mode here lies outside the perfect crystal's phonon bands (over 1% above their top, or in a gap and 2.5% clear of them), and has at least 30% of its kinetic energy on the light atoms and their neighbours. The defect's other atoms may have modes of their own, which are given apart, and only where they were calculated and lie over 2% above the bands. The point group is that of the atoms within about 3 Å of the defect, to 0.05 Å. Modes that it makes degenerate are given as one, at their mean, since the cell's shape and its k-points can split them, and can lower the point group too. Wavenumbers are harmonic unless they're called anharmonic, and are for each element's commonest isotope. Whether a mode shows in infrared absorption or Raman scattering isn't calculated. A light atom's force constants and own wavenumbers are with every other atom held, along its three principal axes, and aren't lines of a spectrum. Its quartiles are those of the wavenumbers among which its kinetic energy along that axis is shared once all atoms move. Inside the host's bands these are rough, since they rest mostly on the perfect crystal's force constants, and are no sharp lines. A small v is a vacancy.", "structure_in_r²SCAN": {"shape": "One O lies between the sites, with 1 Si at 1.63 Å, 3 Y at 2.27 to 2.30 Å and 6 O at 2.47 to 2.62 Å. One Si lies between the sites, with 4 O at 1.63 to 1.66 Å. A 6-fold site of Y is empty, 2.66 Å from the O and 1.05 Å from the Si. Those two atoms are 1.63 Å apart.", "point_group": "C1", "atoms_Å": {"O#1": "0.000 0.000 0.000", "Si#2": "-0.973 1.021 0.809", "O#3": "-0.394 2.484 0.307", "O#4": "-0.482 0.718 2.358", "O#5": "-2.411 0.527 0.153", "Y#6": "1.237 1.339 -1.357", "Y#7": "1.254 -1.167 1.513", "Y#8": "-1.211 -1.470 -1.293", "O#9": "2.555 -0.072 0.016", "O#10": "0.326 -2.551 0.024", "O#11": "-0.277 0.087 -2.608", "O#12": "-2.740 3.052 3.130"}, "largest_force_left_eV/Å": 0.008}, "electrons_in_r²SCAN": {"net_spin_μB": 0, "least_gap_within_one_spin_at_the_k_point_eV": 4.62, "energies_of_other_net_spins_above_it_unrelaxed_eV": {"2 μB": 4.72}}, "top_of_the_host's_phonon_bands_in_r²SCAN": "619 cm⁻¹, from the force constants of a perfect cell of 160 sites. Those lack the long-range field of the longest longitudinal optical waves, which may lie higher, or in a gap. Without that field a gap among the optical bands can also close, and a mode in it then isn't listed.", "local_modes": [{"r²SCAN_wavenumber_cm⁻¹": 933, "degeneracy": 1, "lies": "51% above the host's phonon bands", "motion": "It mainly stretches Si#2–O#1.", "shares_of_its_kinetic_energy": {"O#1": 0.68, "Si#2": 0.27}, "moves_for_a_longest_of_1": {"O#1": "0.61 -0.63 -0.48", "Si#2": "-0.24 0.33 0.25", "O#4": "0.02 -0.02 0.07", "O#5": "-0.15 -0.04 -0.05", "O#9": "-0.09 -0.01 0.00", "O#10": "0.00 0.09 0.00", "O#11": "0.02 -0.03 0.06"}, "changes_of_bonds_with_those_moves": {"O#1–Si#2": 1.48, "Si#2–O#5": 0.16, "O#1–Y#6": -0.24, "O#1–Y#7": -0.34, "O#1–Y#8": -0.35, "O#1–O#5": 0.89, "O#1–O#4": 0.8, "O#1–O#3": 0.8, "O#1–O#9": -0.71, "O#1–O#10": -0.8, "O#1–O#11": -0.45}, "direction_of_O#1's_move": "7° from a ⟨111⟩ direction", "isotopes_in_r²SCAN": [{"change": "³⁰Si in place of ²⁸Si at Si#2", "wavenumber_cm⁻¹": 925, "shift_cm⁻¹": -8.3}, {"change": "¹⁸O in place of ¹⁶O at O#1", "wavenumber_cm⁻¹": 899, "shift_cm⁻¹": -34.6}], "by_method_cm⁻¹": {"r²SCAN": 933, "HSE06": 942, "PBEsol": 904, "RPBE": 905}, "methods'_range_as_%_of_their_mean": 4.0}, {"r²SCAN_wavenumber_cm⁻¹": 887, "degeneracy": 1, "lies": "43% above the host's phonon bands", "shares_of_its_kinetic_energy": {"Si#2": 0.43, "O#4": 0.24, "O#5": 0.23, "O#3": 0.06}, "moves_for_a_longest_of_1": {"O#1": "-0.08 0.11 0.09", "Si#2": "0.76 0.24 0.61", "O#3": "-0.18 -0.44 0.09", "O#4": "-0.26 0.13 -0.95", "O#5": "-0.90 -0.21 -0.32"}, "changes_of_bonds_with_those_moves": {"O#1–Si#2": -0.17, "Si#2–O#3": -0.78, "Si#2–O#4": -1.74, "Si#2–O#5": 1.94, "O#1–O#5": 0.7, "O#1–O#4": -0.95, "O#1–O#3": -0.53, "O#1–O#9": 0.12, "O#1–O#10": 0.13}, "direction_of_Si#2's_move": "15° from a ⟨110⟩ direction", "isotopes_in_r²SCAN": [{"change": "³⁰Si in place of ²⁸Si at Si#2", "wavenumber_cm⁻¹": 874, "shift_cm⁻¹": -12.6}], "by_method_cm⁻¹": {"r²SCAN": 887, "HSE06": 896, "PBEsol": 860, "RPBE": 866}, "methods'_range_as_%_of_their_mean": 4.1}, {"r²SCAN_wavenumber_cm⁻¹": 874, "degeneracy": 1, "lies": "41% above the host's phonon bands", "motion": "It mainly stretches O#3–Si#2.", "shares_of_its_kinetic_energy": {"O#3": 0.44, "Si#2": 0.4, "O#4": 0.12}, "moves_for_a_longest_of_1": {"O#1": "0.04 -0.04 -0.04", "Si#2": "-0.15 -0.55 0.44", "O#3": "0.28 0.92 -0.29", "O#4": "-0.09 0.11 -0.50", "O#5": "0.06 0.06 -0.02"}, "changes_of_bonds_with_those_moves": {"Si#2–O#3": 1.67, "Si#2–O#4": -0.98, "Si#2–O#5": -0.18, "O#1–O#4": -0.36, "O#1–O#3": 0.87}, "direction_of_Si#2's_move": "14° from a ⟨110⟩ direction", "isotopes_in_r²SCAN": [{"change": "³⁰Si in place of ²⁸Si at Si#2", "wavenumber_cm⁻¹": 862, "shift_cm⁻¹": -11.7}, {"change": "¹⁸O in place of ¹⁶O at O#3", "wavenumber_cm⁻¹": 853, "shift_cm⁻¹": -20.5}], "by_method_cm⁻¹": {"r²SCAN": 874, "HSE06": 877, "PBEsol": 844, "RPBE": 854}, "methods'_range_as_%_of_their_mean": 3.9}, {"r²SCAN_wavenumber_cm⁻¹": 801, "degeneracy": 1, "lies": "29% above the host's phonon bands", "shares_of_its_kinetic_energy": {"O#5": 0.39, "O#4": 0.29, "O#3": 0.17, "Si#2": 0.12}, "moves_for_a_longest_of_1": {"O#1": "0.06 -0.04 -0.03", "Si#2": "0.34 -0.12 -0.20", "O#3": "0.14 0.61 -0.17", "O#4": "0.13 -0.14 0.84", "O#5": "-0.95 -0.19 -0.26", "O#9": "0.08 -0.01 -0.02", "O#10": "0.01 -0.07 -0.01", "O#11": "-0.02 0.01 -0.08"}, "changes_of_bonds_with_those_moves": {"O#1–Si#2": -0.3, "Si#2–O#3": 0.57, "Si#2–O#4": 0.92, "Si#2–O#5": 1.16, "O#1–O#5": 0.94, "O#1–O#4": 0.78, "O#1–O#3": 0.61}, "isotopes_in_r²SCAN": [{"change": "³⁰Si in place of ²⁸Si at Si#2", "wavenumber_cm⁻¹": 798, "shift_cm⁻¹": -3.4}]}, {"r²SCAN_wavenumber_cm⁻¹": 636, "degeneracy": 1, "lies": "3% above the host's phonon bands, but so near them that the longest longitudinal optical waves, which the cell lacks, may reach it", "shares_of_its_kinetic_energy": {"O#1": 0.19, "O#10": 0.16, "O#9": 0.14, "O#12": 0.06, "O#11": 0.05, "O#4": 0.03, "O#5": 0.03}, "moves_for_a_longest_of_1": {"O#1": "0.53 -0.12 0.84", "Si#2": "-0.04 -0.04 -0.18", "O#3": "0.13 0.07 0.20", "O#4": "0.14 -0.02 -0.33", "O#5": "-0.33 -0.03 0.13", "Y#7": "0.00 -0.01 -0.08", "O#9": "-0.63 0.05 0.60", "O#10": "-0.01 0.57 0.72", "O#11": "-0.02 0.29 -0.44", "O#12": "0.39 0.41 0.04"}, "changes_of_bonds_with_those_moves": {"O#1–Si#2": -0.11, "Si#2–O#5": 0.12, "O#1–Y#6": 0.3, "O#1–Y#7": -0.96, "O#1–Y#8": 0.71, "O#1–O#5": 0.82, "O#1–O#4": -1.0, "O#1–O#3": 0.17, "O#1–O#9": -1.16, "O#1–O#10": -0.76, "O#1–O#11": 1.35}, "isotopes_in_r²SCAN": [{"change": "¹⁸O in place of ¹⁶O at O#1", "wavenumber_cm⁻¹": 631, "shift_cm⁻¹": -5.3}]}], "modes_above_the_bands_on_the_defect's_other_atoms": [{"r²SCAN_wavenumber_cm⁻¹": 645, "atom_with_the_largest_share": "O (35%), 3.3 Å from the nearest light atom, with Y at 2.13 Å, Y at 2.16 Å and Y at 2.20 Å"}], "light_atoms_in_r²SCAN": [{"atom": "Si#2", "neighbours_Å": {"O#1": 1.626, "O#3": 1.651, "O#4": 1.653, "O#5": 1.656}, "principal_axes": [{"axis": "0.63 0.33 0.71", "force_constant_eV/Å²": 44.5, "own_wavenumber_cm⁻¹": 658, "quartiles_cm⁻¹": [300, 590, 890]}, {"axis": "-0.01 0.91 -0.41", "force_constant_eV/Å²": 41.8, "own_wavenumber_cm⁻¹": 638, "quartiles_cm⁻¹": [310, 520, 870]}, {"axis": "0.78 -0.24 -0.58", "force_constant_eV/Å²": 39.7, "own_wavenumber_cm⁻¹": 621, "quartiles_cm⁻¹": [280, 500, 870]}]}, {"atom": "O#1", "neighbours_Å": {"Si#2": 1.626, "Y#6": 2.273, "Y#7": 2.286, "Y#8": 2.302, "O#5": 2.473, "O#4": 2.512, "O#3": 2.534, "O#9": 2.556, "O#10": 2.572, "O#11": 2.624}, "principal_axes": [{"axis": "-0.61 0.64 0.47", "force_constant_eV/Å²": 38.0, "own_wavenumber_cm⁻¹": 804, "quartiles_cm⁻¹": [500, 930, 930]}, {"axis": "0.54 -0.09 0.83", "force_constant_eV/Å²": 14.4, "own_wavenumber_cm⁻¹": 494, "quartiles_cm⁻¹": [340, 520, 620]}, {"axis": "0.58 0.76 -0.29", "force_constant_eV/Å²": 12.6, "own_wavenumber_cm⁻¹": 463, "quartiles_cm⁻¹": [300, 450, 590]}]}], "bonds_by_method_Å": {"mean from Si#2 to O#1, O#3, O#4 and O#5": {"r²SCAN": 1.647, "HSE06": 1.645, "PBEsol": 1.659, "RPBE": 1.659}, "O#1–Si#2": {"r²SCAN": 1.626, "HSE06": 1.625, "PBEsol": 1.639, "RPBE": 1.641}}, "host_crystal": {"primitive_cell_Å": ["5.3045 5.3045 5.3045", "5.3045 -5.3045 -5.3045", "-5.3045 5.3045 -5.3045"], "supercell_matrices": {"80 sites": [[1, 0, 1], [0, 1, 1], [-1, -1, 0]]}}, "run_times": ["r²SCAN relaxation, force constants and local modes, in VASP, in the small cell (81 atoms): 9,908 s on 16 vCPUs (Intel Xeon).", "HSE06 relaxation and displacements, in VASP, in the small cell (81 atoms): 5,505 s on 32 vCPUs (AMD EPYC).", "PBEsol relaxation and displacements, in VASP, in the small cell (81 atoms): 769 s on 16 vCPUs (Intel Xeon).", "RPBE relaxation and displacements, in VASP, in the small cell (81 atoms): 576 s on 16 vCPUs (AMD EPYC).", "r²SCAN single point at another spin, in VASP, in the small cell (81 atoms): 272 s on 16 vCPUs (AMD EPYC)."]}